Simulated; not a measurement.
{"property": "how strain changes a point defect's energies", "host": "bixbyite In2O3", "formula": "In2O3", "defect": "Br on a site of O", "symbol": "Br_O", "method": "Plane-wave PAW DFT, in a supercell of 160 sites with one k-point away from Γ, Gaussian smearing of 0.01 eV and no symmetry, at 0 K and without vibrations, dispersion or spin–orbit coupling. Each charge starts from its own lowest site, structure and spin, which a search of many sites, rebonded shapes and random moves had found in r²SCAN and HSE06, without strain. HSE06 relaxed the atoms to 0.005 eV/Å without strain, and to 0.01 at each strain of the series. DD-r²SCAN and r²SCAN each moved the atoms again, without strain. Each method has its own lattice and elastic constants, and its cutoff's middle is 510 eV in HSE06, 570 eV in DD-r²SCAN and 570 eV in r²SCAN. DD-r²SCAN is a dielectric-dependent global hybrid on r²SCAN, whose 23.2% of exact exchange is the inverse of r²SCAN's optical permittivity. Each relaxed cell was searched for lower electronic states, with an open shell's net spin held. A strained one starts from the unstrained structure and magnetic order, so another form may come lower under strain. Dipoles come from the stress less the perfect supercell's, averaged over the defect's own symmetry. Charged formation energies have Kumagai and Oba's correction, with r²SCAN's static permittivity and its slope in the strain. Their dipoles take the band edge's own slope, in place of the program's estimated offset.", "known_error": "Against measurements, and as a share of their mean size, HSE06 missed the volumes of 12 dopants in Si, Ge, GaAs and diamond by 20% on average, the pressure shifts of 16 levels in Si, Ge, GaAs and InP by 19%, and the traceless dipoles of 6 defects in Si and diamond by 26%, with every clear sign right. Most of those levels' shifts are largely the band's own. No other host was checked, and so no oxide or nitride.", "definitions": "Strain and stress are positive in tension. The conventional cell's a lies along x and its b in the plane of x and y, and tensors are listed as xx, yy, zz, yz, xz and xy. The elastic dipole is minus the formation energy's slope in the strain, with the atoms' chemical potentials fixed. The relaxation volume is that energy's slope in the pressure, where 1 Å³ is 6.24 meV/GPa. It's the crystal's change of volume at a fixed number of sites. An atom's listed neighbours are only its nearest, and may leave out bonds that are over about a tenth longer. A charged defect's values depend on where its electrons go, and have the Fermi level tied to the valence band's top unless they name the conduction band. Where a strain splits either edge, dipoles and slopes take its mean, while the series takes the highest valence state and the lowest conduction one. Under biaxial strain the crystal is a film on the named plane with a free face, and under uniaxial stress a bar along the named direction with free sides, both by linear elasticity. Slopes are for the printed orientation under each equivalent plane or direction. The series takes at each sign the one that lowers the energy most, as if the defect could turn. Each charge is oriented and turned by itself, so the difference of two charges' printed slopes needn't be a level's. The values hold only for the printed form and its copies under the host's symmetry. Any form on an unlike site or along an unlike bond wasn't strained, though it can lie close in energy and have slopes of the other sign.", "notes": ["All the methods share a supercell and k-point that needn't have the host's symmetry. Where an unpaired electron has nearly equal orbitals to choose from, that can pick one or turn the dipole."], "host_crystal": {"space_group": "Ia-3", "a_b_c_Å": {"HSE06": [10.139, 10.139, 10.139], "DD-r²SCAN": [10.079, 10.079, 10.079], "r²SCAN": [10.157, 10.157, 10.157]}, "volume_per_atom_Å3": {"HSE06": 13.03, "DD-r²SCAN": 12.8, "r²SCAN": 13.1}, "bulk_modulus_GPa": {"HSE06": 171, "DD-r²SCAN": 186, "r²SCAN": 169}, "elastic_constants_in_HSE06_GPa": {"C11": 260, "C12": 127, "C44": 67}, "band_gap_eV": {"HSE06": 2.64, "DD-r²SCAN": 3.67, "r²SCAN": 1.67}, "gap_under_pressure_meV_per_GPa": {"HSE06": 37.1, "DD-r²SCAN": 35.6, "r²SCAN": 33.7}, "dipole_to_add_per_unit_charge_for_the_conduction_band_in_HSE06_eV": [6.3, 6.3, 6.3, 0.0, 0.0, 0.0]}, "states": [{"charge": 3, "net_spin_μB": 0, "structure_in_HSE06": {"point_group_within_0.1_Å": "1", "in_words": "One Br has 1 O at 1.78 Å and 1 In at 2.57 Å, and lies 0.97 Å from a site of O, which in the perfect crystal has 4 neighbours at a mean 2.18 Å. The host's other largest moves are In by 0.92 Å and In by 0.38 Å.", "nearest_atoms_Å": ["Br 0.00 0.00 0.00", "O -1.27 0.09 -1.24", "In -0.45 -2.51 -0.31", "In 2.34 1.54 -0.11"]}, "Bader_charges_and_volumes_in_HSE06": "Br +0.24 e and 21.4 Å³; the perfect host's In +1.97 e and 12.1 Å³; the perfect host's O -1.32 e and 13.6 Å³", "elastic_dipole_eV": {"HSE06": [19.6, 26.3, 20.8, -0.3, -1.9, 0.1], "DD-r²SCAN": [20.5, 26.8, 21.8, -0.5, -2.1, 0.0], "r²SCAN": [19.3, 26.5, 20.6, 0.1, -1.8, 0.5]}, "relaxation_volume_Å3": {"HSE06": 20.8, "DD-r²SCAN": 19.8, "r²SCAN": 21.0}, "relaxation_volume_with_the_Fermi_level_at_the_conduction_band_Å3": {"HSE06": 38.6, "DD-r²SCAN": 36.9, "r²SCAN": 37.2}, "slopes_of_the_formation_energy": {"meV_per_%_of_biaxial_strain": {"(0 0 1)": {"HSE06": -256, "DD-r²SCAN": -253, "r²SCAN": -253}, "(0 1 0)": {"HSE06": -147, "DD-r²SCAN": -152, "r²SCAN": -134}, "(1 0 0)": {"HSE06": -280, "DD-r²SCAN": -279, "r²SCAN": -279}}, "meV_per_%_of_strain_under_uniaxial_stress": {"[1 1 0]": {"HSE06": -88, "DD-r²SCAN": -87, "r²SCAN": -92}, "[1 -1 0]": {"HSE06": -85, "DD-r²SCAN": -87, "r²SCAN": -80}, "[1 0 -1]": {"HSE06": -75, "DD-r²SCAN": -80, "r²SCAN": -70}, "[1 0 1]": {"HSE06": -24, "DD-r²SCAN": -25, "r²SCAN": -21}, "[0 1 -1]": {"HSE06": -99, "DD-r²SCAN": -102, "r²SCAN": -94}, "[0 1 1]": {"HSE06": -90, "DD-r²SCAN": -89, "r²SCAN": -96}}}}, {"charge": 2, "net_spin_μB": 1, "structure_in_HSE06": {"point_group_within_0.04_Å": "1", "in_words": "One Br has 1 O at 2.35 Å, 1 In at 2.47 Å and 2 In at 2.65 Å, and lies 0.67 Å from a site of O, which in the perfect crystal has 4 neighbours at a mean 2.18 Å. The host's other largest moves are In by 0.59 Å, In by 0.39 Å and In by 0.31 Å. The largest moments, in μB, are 0.59 on O and 0.21 on Br.", "nearest_atoms_Å": ["Br 0.00 0.00 0.00", "O 0.18 1.70 -1.61", "In 2.29 0.67 -0.67", "In -1.43 0.36 2.20", "In -1.40 -2.16 -0.62"]}, "Bader_charges_and_volumes_in_HSE06": "Br -0.39 e and 23.0 Å³", "elastic_dipole_eV": {"HSE06": [23.8, 16.4, 16.7, 0.6, -2.3, 3.0], "DD-r²SCAN": [25.2, 17.5, 18.0, 0.4, -2.6, 3.3], "r²SCAN": [23.3, 16.2, 16.6, 0.3, -2.7, 3.5]}, "relaxation_volume_Å3": {"HSE06": 17.8, "DD-r²SCAN": 17.4, "r²SCAN": 17.7}, "relaxation_volume_with_the_Fermi_level_at_the_conduction_band_Å3": {"HSE06": 29.7, "DD-r²SCAN": 28.8, "r²SCAN": 28.5}, "slopes_of_the_formation_energy": {"meV_per_%_of_biaxial_strain": {"(0 0 1)": {"HSE06": -239, "DD-r²SCAN": -245, "r²SCAN": -230}, "(0 1 0)": {"HSE06": -245, "DD-r²SCAN": -255, "r²SCAN": -237}, "(1 0 0)": {"HSE06": -99, "DD-r²SCAN": -101, "r²SCAN": -95}}, "meV_per_%_of_strain_under_uniaxial_stress": {"[1 1 0]": {"HSE06": -121, "DD-r²SCAN": -128, "r²SCAN": -124}, "[1 -1 0], [0 1 1]": {"HSE06": -41, "DD-r²SCAN": -40, "r²SCAN": -34}, "[1 0 -1]": {"HSE06": -113, "DD-r²SCAN": -122, "r²SCAN": -117}, "[1 0 1]": {"HSE06": -52, "DD-r²SCAN": -53, "r²SCAN": -45}, "[0 1 -1]": {"HSE06": -26, "DD-r²SCAN": -29, "r²SCAN": -28}}}}, {"charge": 1, "net_spin_μB": 0, "structure_in_HSE06": {"point_group_within_0.1_Å": "1", "in_words": "One Br has 4 In at 2.46 to 2.70 Å and 2 O at 2.72 to 2.85 Å, and lies 0.38 Å from a site of O, which in the perfect crystal has 4 neighbours at a mean 2.18 Å. The host's other largest moves are In by 0.44 Å, In by 0.40 Å and In by 0.35 Å.", "nearest_atoms_Å": ["Br 0.00 0.00 0.00", "In -0.92 2.05 -1.00", "In -0.77 -1.45 1.97", "In 2.04 -1.46 -0.58", "In 1.50 1.38 1.78", "O -1.81 0.27 -2.01", "O 0.63 -2.67 0.78"]}, "Bader_charges_and_volumes_in_HSE06": "Br -0.52 e and 22.9 Å³", "elastic_dipole_eV": {"HSE06": [16.6, 19.7, 15.9, -5.1, 1.3, -3.1], "DD-r²SCAN": [17.7, 20.7, 16.8, -5.4, 1.5, -3.4], "r²SCAN": [16.7, 19.7, 15.9, -5.1, 1.5, -3.2]}, "relaxation_volume_Å3": {"HSE06": 16.3, "DD-r²SCAN": 15.9, "r²SCAN": 16.5}, "relaxation_volume_with_the_Fermi_level_at_the_conduction_band_Å3": {"HSE06": 22.3, "DD-r²SCAN": 21.6, "r²SCAN": 21.9}, "slopes_of_the_formation_energy": {"meV_per_%_of_biaxial_strain": {"(0 0 1)": {"HSE06": -208, "DD-r²SCAN": -215, "r²SCAN": -205}, "(0 1 0)": {"HSE06": -133, "DD-r²SCAN": -136, "r²SCAN": -129}, "(1 0 0)": {"HSE06": -193, "DD-r²SCAN": -197, "r²SCAN": -189}}, "meV_per_%_of_strain_under_uniaxial_stress": {"[1 1 0]": {"HSE06": -29, "DD-r²SCAN": -29, "r²SCAN": -28}, "[1 -1 0]": {"HSE06": -111, "DD-r²SCAN": -119, "r²SCAN": -112}, "[1 0 -1]": {"HSE06": -28, "DD-r²SCAN": -27, "r²SCAN": -24}, "[1 0 1]": {"HSE06": -62, "DD-r²SCAN": -67, "r²SCAN": -64}, "[0 1 -1]": {"HSE06": -133, "DD-r²SCAN": -139, "r²SCAN": -132}, "[0 1 1]": {"HSE06": 3, "DD-r²SCAN": 4, "r²SCAN": 3}}}}], "levels": [{"transition": "(+3/+2)", "notes": ["In r²SCAN it lies outside the gap."], "above_the_valence_band_eV": {"HSE06": 0.32, "DD-r²SCAN": 0.56, "r²SCAN": -0.55}, "growth_of_its_distance_from_the_valence_band_meV_per_GPa": {"HSE06": -19, "DD-r²SCAN": -15, "r²SCAN": -20}, "growth_of_its_distance_from_the_conduction_band_meV_per_GPa": {"HSE06": 56, "DD-r²SCAN": 51, "r²SCAN": 54}}, {"transition": "(+2/+1)", "notes": ["In r²SCAN it lies outside the gap."], "above_the_valence_band_eV": {"HSE06": 0.37, "DD-r²SCAN": 0.82, "r²SCAN": -0.23}, "growth_of_its_distance_from_the_valence_band_meV_per_GPa": {"HSE06": -9, "DD-r²SCAN": -10, "r²SCAN": -8}, "growth_of_its_distance_from_the_conduction_band_meV_per_GPa": {"HSE06": 46, "DD-r²SCAN": 45, "r²SCAN": 41}}], "agreement_of_the_methods": "Each of the defect's volumes and slopes has 3 methods. Of the 35 that aren't close to zero, they agree on every sign, and their range is a median 6% of the largest size. They agree on the order of the charges' volumes.", "series_in_HSE06": {"hydrostatic_pressure": {"volume_change_%": [-1.5, 0.0, 1.5], "pressure_GPa": [2.66, 0.0, -2.47], "band_gap_eV": [2.734, 2.637, 2.543], "charge_+3": {"change_in_formation_energy_meV": [330, 0, -325], "the_same_at_the_conduction_band_meV": [620, 0, -609], "mean_distance_from_Br_to_its_1_nearest_O_Å": [1.778, 1.778, 1.779]}, "charge_+2": {"change_in_formation_energy_meV": [284, 0, -281], "the_same_at_the_conduction_band_meV": [477, 0, -470], "mean_distance_from_Br_to_its_1_nearest_O_Å": [2.335, 2.352, 2.369]}, "charge_+1": {"change_in_formation_energy_meV": [263, 0, -257], "the_same_at_the_conduction_band_meV": [360, 0, -352], "mean_distance_from_Br_to_its_4_nearest_In_Å": [2.566, 2.577, 2.588]}, "(+3/+2)_above_the_valence_band_eV": [0.272, 0.318, 0.363], "(+2/+1)_above_the_valence_band_eV": [0.348, 0.369, 0.393]}, "biaxial_strain_on_(0 0 1)_unless_another_is_named": {"strain_%": [-2.0, -1.0, 0.0, 1.0, 2.0], "stress_GPa": [-5.54, -2.7, 0.0, 2.56, 4.99], "volume_change_per_unit_strain": 1.02, "band_gap_eV": [2.72, 2.685, 2.637, 2.558, 2.467], "rise_of_the_valence_top_beyond_its_mean_slope_meV": [38, 15, 0, 13, 33], "charge_+3": {"plane": ["(0 1 0)", "(0 1 0)", null, "(1 0 0)", "(1 0 0)"], "change_in_formation_energy_meV": [376, 191, 0, -242, -475], "the_same_at_the_conduction_band_meV": [624, 333, 0, -480, -987], "mean_distance_from_Br_to_its_1_nearest_O_Å": [1.783, 1.781, 1.778, 1.78, 1.781]}, "charge_+2": {"plane": ["(1 0 0)", "(1 0 0)", null, "(0 1 0)", "(0 1 0)"], "change_in_formation_energy_meV": [263, 128, 0, -219, -429], "the_same_at_the_conduction_band_meV": [428, 223, 0, -378, -770], "mean_distance_from_Br_to_its_1_nearest_O_Å": [2.32, 2.334, 2.352, 2.361, 2.373]}, "charge_+1": {"plane": ["(0 1 0)", "(0 1 0)", null, "(0 0 1)", "(0 0 1)"], "change_in_formation_energy_meV": [302, 148, 0, -197, -389], "the_same_at_the_conduction_band_meV": [384, 195, 0, -276, -560], "mean_distance_from_Br_to_its_4_nearest_In_Å": [2.566, 2.571, 2.577, 2.586, 2.595]}, "(+3/+2)_above_the_valence_band_eV": [0.204, 0.255, 0.318, 0.34, 0.364], "(+2/+1)_above_the_valence_band_eV": [0.408, 0.389, 0.369, 0.392, 0.409]}, "uniaxial_stress_along_[1 1 0]_unless_another_is_named": {"strain_%": [-1.0, 0.0, 1.0], "stress_GPa": [-1.81, 0.0, 1.74], "volume_change_per_unit_strain": 0.35, "band_gap_eV": [2.654, 2.637, 2.612], "rise_of_the_valence_top_beyond_its_mean_slope_meV": [5, 0, 3], "charge_+3": {"direction": ["[1 0 1]", null, "[0 1 -1]"], "change_in_formation_energy_meV": [38, 0, -91], "the_same_at_the_conduction_band_meV": [88, 0, -168], "mean_distance_from_Br_to_its_1_nearest_O_Å": [1.779, 1.778, 1.776]}, "charge_+2": {"direction": ["[0 1 -1]", null, "[1 1 0]"], "change_in_formation_energy_meV": [37, 0, -116], "the_same_at_the_conduction_band_meV": [70, 0, -167], "mean_distance_from_Br_to_its_1_nearest_O_Å": [2.336, 2.352, 2.36]}, "charge_+1": {"direction": ["[0 1 1]", null, "[0 1 -1]"], "change_in_formation_energy_meV": [1, 0, -131], "the_same_at_the_conduction_band_meV": [18, 0, -157], "mean_distance_from_Br_to_its_4_nearest_In_Å": [2.577, 2.577, 2.583]}, "(+3/+2)_above_the_valence_band_eV": [0.317, 0.318, 0.293], "(+2/+1)_above_the_valence_band_eV": [0.333, 0.369, 0.354]}}, "run_times": ["HSE06 relaxation and search for lower states of the perfect supercell, in the DFT code (160 atoms): 33 s on one H200.", "HSE06 relaxation and search for lower states, in the DFT code, 3 runs (160 atoms): 32 to 44 s each on one H100.", "HSE06 relaxations and searches for lower states under strain of the perfect supercell, in the DFT code (160 atoms): 53 s on one H100.", "HSE06 relaxations and searches for lower states under strain of the perfect supercell, in the DFT code, 7 runs (160 atoms): 51 to 116 s each on one H200.", "HSE06 relaxations and searches for lower states under strain, in the DFT code, 3 runs (160 atoms): 209 to 269 s each on one H100.", "DD-r²SCAN relaxation and search for lower states of the perfect supercell, in the DFT code (160 atoms): 50 s on one H100.", "DD-r²SCAN relaxation and search for lower states, in the DFT code, 3 runs (160 atoms): 51 to 66 s each on one H100.", "r²SCAN relaxation and search for lower states of the perfect supercell, in the DFT code (160 atoms): 91 s on 16 vCPUs (AMD EPYC).", "r²SCAN relaxation and search for lower states, in the DFT code, 3 runs (160 atoms): 110 to 390 s each on 16 vCPUs (AMD EPYC, Intel Xeon)."]}